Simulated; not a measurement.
{"title": "C (adatom) + As (top layer) → C (top layer) + As (adatom), on Si(001)-2×1, with its top layer of As", "sort": "incorporation of an adatom", "process": "epitaxy on Si from the vapour, or its doping, pretreatment or contamination", "equation": "C (adatom) + As (top layer) → C (top layer) + As (adatom)", "surface": "Si(001)-2×1, with its top layer of As: rows of dimers, eight to a cell. It is clean.", "series": [{"series": "incorporation of an adatom, as the top layers change (dopant: C; crystal: Si; face: (001)-2×1; cover: none)", "what_changes": "the top layers", "here": "with its top layer of As"}, {"series": "incorporation of an adatom, as the dopant changes (crystal: Si; face: (001)-2×1; cover: none; top layers: with its top layer of As)", "what_changes": "the dopant", "here": "C"}], "method": {"slab": "The slab has 7 atomic layers, and was built at the bulk's r²SCAN+rVV10 lattice constants. Its lowest two layers are held, as is the underside's ending of H. The top's reconstruction and cover were chosen, and weren't tested against others. For this record DFT relaxed all but the 64 held atoms of the slab's 145 (Si₉₆As₁₆CH₃₂), in a periodic cell of 15.37 by 15.37 Å at 90° (2.36 nm²) that is 22.5 Å high.", "dft": "Plane-wave PAW DFT in our DFT code, with a cutoff of 510 eV (around which the plane waves fade out), the single k-point (0.25, 0.25), Gaussian smearing of 0.02 eV and a dipole correction. Structures were converged on r²SCAN+rVV10's own forces, to 0.03 eV/Å unless a doubt says otherwise, by our optimiser, in which a learned potential only chooses the next point. Each energy is then a single point with a search for lower electronic states, magnetic ones included. The values in HSE06-D3(BJ), rev-vdW-DF2, RPBE and ωB97M-V are such single points on r²SCAN+rVV10's structures, and not those methods' own minima or saddles. RPBE has no dispersion term, so can put a state that dispersion binds, as it does a large adsorbed molecule, far too high.", "search": "Where a state's sites or forms were searched, that was done with the potential PET-MAD (PET-MAD-S 1.6, learned from r²SCAN without spin), with D3(BJ) added. DFT relaxed the lowest few, and its lowest is given, passing over any that were seen to have split or swapped atoms. A lower form may exist. Further starts, with the atom inside an opened dimer, were built by rule."}, "known_errors": ["This sort of energy hasn't been checked against measurements.", "On our structures, mostly of non-metals, VASP's single points repeated 133 of r²SCAN+rVV10's barriers to 0.008 eV on average (1% of their mean size), and 159 reaction energies to 0.012 eV (1%). A finer k-mesh moved such values by under 0.01 eV on average (under 1%), and by 0.17 eV at most.", "Energies are electronic ones, extrapolated to no smearing, with no zero-point, thermal or entropy terms and no spin–orbit coupling. They hold for this slab and coverage, and the slab's size wasn't varied for this case."], "values": [{"quantity": "incorporation energy", "definition": "The change in energy as an adatom of C and one As atom of the top layer swap roles, which is negative where that is favoured. Each adatom is in the lowest place that was found near the site, other than those in which it enters the lattice, which can be lower. No path between the two was calculated.", "eV": {"r²SCAN+rVV10": -0.79, "HSE06-D3(BJ)": -0.66, "rev-vdW-DF2": -0.69, "RPBE": -0.74}, "agreement": "The slab's 3 methods with dispersion agree on the sign, and span 0.13 eV, or 16% of r²SCAN+rVV10's value. RPBE, without dispersion, has the same sign as r²SCAN+rVV10."}], "states": {"about": "All of these are r²SCAN+rVV10's, unless a key names another method. An atom's number is its place in the cell, and a bonded neighbour is any atom within about 1.3 times the sum of the covalent radii, which at a saddle can be a mere contact. Bader's charges are left out where their basins were doubtful, and on a slab with covalent bonds between like atoms, where their signs can mislead. Löwdin's are on another scale, and are too positive by the electrons that their orbitals miss, as their mean shows. Atoms' moments are Hirshfeld's. A slab's gap and edges are those of the whole thin slab at its k-points, surface states and underside included, so they aren't the material's own. Those points omit Γ, so they can overstate even the slab's gap, and serve only to compare states. The dipole is the whole cell's, and is positive where its positive end is on top.", "each": [{"state": "C as an adatom", "formula": "Si₉₆As₁₆CH₃₂", "forms_relaxed_by_dft": 3, "bonded_neighbours_Å": {"C145": "As12 1.85, As11 1.85", "As11": "C145 1.85, Si27 2.43, Si23 2.47"}, "loewdin_charges_e": {"C145": -0.57, "As11": 0.23, "mean of all atoms": 0.04}, "gap_eV": {"r²SCAN+rVV10": 1.34, "HSE06-D3(BJ)": 1.86}, "band_edges_from_the_vacuum_eV": {"r²SCAN+rVV10": {"highest_filled": -5.57, "lowest_empty": -4.23}, "HSE06-D3(BJ)": {"highest_filled": -5.82, "lowest_empty": -3.96}}, "dipole_e_Å": -0.63, "positions_Å": "As11 7.87 7.71 15.17; As12 11.33 7.72 15.17; Si23 7.79 5.69 13.77; Si27 7.81 9.69 13.76; C145 9.60 8.36 15.29"}, {"state": "C in the top layer, and the As atom that it displaced as an adatom nearby", "formula": "Si₉₆As₁₆CH₃₂", "forms_relaxed_by_dft": 6, "bonded_neighbours_Å": {"As145": "C11 1.91, As12 2.51", "C11": "Si27 1.89, Si23 1.89, As145 1.91"}, "loewdin_charges_e": {"As145": 0.28, "C11": -0.69, "mean of all atoms": 0.04}, "moments_muB": {"cell": 0.0, "As145": -0.67, "C11": 0.42, "As12": 0.13}, "gap_eV": {"r²SCAN+rVV10": 0.93, "HSE06-D3(BJ)": 1.34}, "band_edges_from_the_vacuum_eV": {"r²SCAN+rVV10": {"highest_filled": -5.63, "lowest_empty": -4.71}, "HSE06-D3(BJ)": {"highest_filled": -5.84, "lowest_empty": -4.5}}, "dipole_e_Å": -0.61, "positions_Å": "C11 8.07 7.70 14.51; As12 11.53 7.66 15.22; Si23 7.82 5.99 13.74; Si27 7.79 9.41 13.74; As145 9.18 7.86 16.06"}]}, "run_times": ["relaxations with the learned potential PET-MAD and D3(BJ), 2 runs (145 atoms): 252 to 547 s each on 8 vCPUs (Intel Xeon).", "r²SCAN+rVV10 relaxation in our DFT code, with the learned potential PET-MAD choosing the steps, 10 runs (145 atoms): 115 to 725 s each on 16 vCPUs (AMD EPYC, Intel Xeon).", "r²SCAN+rVV10 single point in our DFT code, with a search for lower electronic states, 10 runs (145 atoms): 151 to 592 s each on 16 vCPUs (AMD EPYC, Intel Xeon).", "rev-vdW-DF2 single point in our DFT code, with a search for lower electronic states, 2 runs (145 atoms): 68 to 457 s each on 16 vCPUs (AMD EPYC, Intel Xeon).", "RPBE single point in our DFT code, with a search for lower electronic states, 2 runs (145 atoms): 204 to 375 s each on 16 vCPUs (Intel Xeon).", "HSE06-D3(BJ) single point in our DFT code, with a search for lower electronic states, 2 runs (145 atoms): 563 to 728 s each on 16 vCPUs (AMD EPYC).", "a run of our DFT code that needed more memory (145 atoms): 1,425 s on 16 vCPUs (AMD EPYC).", "ωB97M-V single point in our DFT code, with a search for lower electronic states (145 atoms): 91 s on one H100."]}